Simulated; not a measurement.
{"material": "P6₃/mmc Mo₂GaC(0001) on R-3m Th₃N₄(0001)", "family": "metals on semiconductors and insulators", "design": {"substrate": "Th3N4", "film": "Mo2GaC", "fit": 1}, "method": "One abrupt interface between two stoichiometric slabs in vacuum, at 0 K, with the film strained to the substrate. Indices are on the axes of each space group's standard setting. Each crystal was relaxed beforehand in r²SCAN+rVV10 in VASP. The learned potential PET-MAD ranked its faces and endings, and with D3 chose the arrangement, and but for magnetic metals and some other magnets set the film's thinning and inner displacements and each slab's far face, which DFT holds as they are. r²SCAN+rVV10 in our DFT code (PAW, 480 eV, dipole correction) relaxed up to 6 Å on each side of the interface, and the same atoms of each slab alone, for up to three pairs of endings. The values are those of the pair with the highest work of separation less the cost of its two cuts, which is the potential's less what the bare slabs gain in DFT. Band edges are those of the unstrained bulk crystals in HSE06, plus any spin–orbit shift from r²SCAN in VASP, lined up by the atoms' potentials in each slab's middle, and followed to the interface along any field there.", "check_against_measurements": {"summary": "The barriers were compared with published measurements on 249 pairs, whatever face was measured and with a pair's two barriers related by its measured gap, and were 0.45 eV off for electrons and 0.53 for holes (root mean square), with the largest misses on wide gaps. Their differences between two substrates under one metal beat predicting none, though for electrons only narrowly without the gaps of over 5 eV, but those between two metals on one substrate didn't: they were 0.44 eV off against 0.38, though 70% of those measured at 0.2 eV or more had the right sign. The works were compared with those of 62 pairs, mostly from liquid drops on ceramics or glass and then raised by 28% (the median by which the solid metals' calculated surface energies exceed their liquids' measured surface tensions), and were 0.76 J/m² too high on average, most of all on nitrides, SiC and diamond, and their differences were worse than predicting none (1.04 against 0.54 J/m²). The dipole is unchecked. Where two metals' barriers were calculated to differ by 0.65 eV or more, the measured difference was typically a third of that, so a ranking of metals is the calculation's, and may not hold in real contacts. The 25 electron barriers that were calculated at 0.6 eV or less, with 1.5 eV or more for holes, were 0.5 eV too low on average. About a fifth of the library was added after this comparison: most of its magnets, ordered alloys and semimetals, every crystal of over 24 atoms, and those with Pr, Nd or a noble gas. Eleven electron barriers with those metals, seven of them Cr's, were then 0.77 eV off, or 0.43 without Cr on BN, which was 2.2 eV too low. Three more were stopped unfinished.", "properties": {"electron barrier": {"bar": "missed, with an error in a change of substrate of 0.63 eV, against a bar of 0.40 and 1.31 for predicting no change", "least_change_taken_as_resolved": "0.65 eV"}, "hole barrier": {"bar": "missed, with an error in a change of substrate of 0.80 eV, against a bar of 0.40 and 1.71 for predicting no change", "least_change_taken_as_resolved": "0.8 eV"}}, "failed": {"a barrier's change between two metals on one substrate": "an error of 0.44 eV, against a bar of 0.40 and 0.38 for predicting no change", "work of separation": "an error in a change of 1.04 J/m², against a bar of 0.45 and 0.54 for predicting no change"}}, "known_limit": "Against measurements of liquid metals on crystals with a gap, this method's works of separation did worse than predicting no change. They are those of ideal, clean faces, and can be many times the measured ones, above all on diamond, SiC and nitrides. Our DFT code often warns that a k-mesh, which is shifted off Γ, lacks the crystal's symmetry. For 107 bulk crystals with that warning, the HSE06 gaps were within 0.1 eV of VASP's. Its effect on the slabs is untested.", "warnings": ["Nothing tests how far the two crystals would react in time, or whether this interface could be grown. Other faces, endings or oxygen contents can give very different values."], "substrate": {"formula": "Th3N4", "space_group": "R-3m", "lattice_lengths_A": [3.872, 3.872, 27.299], "face": "(0001)", "cells_in_the_ending": 1, "outer_planes_before_relaxing": "N, Th at 0.6 Å, N at 2.4 Å", "on_the_relaxed_bare_face": "each element's outermost atom lies at a depth of 0.0 Å for N and 0.5 Å for Th", "hse06_gap_eV": 2.23, "r2scan_rvv10_gap_without_spin_orbit_coupling_eV": 1.74, "spin_orbit_coupling_included": true, "bare_ionisation_energy_eV": 4.82, "bare_electron_affinity_eV": 2.59}, "film": {"formula": "Mo2GaC", "space_group": "P6_3/mmc", "lattice_lengths_A": [3.046, 3.046, 13.104], "face": "(0001)", "cells_in_the_ending": 1, "outer_planes_before_relaxing": "Mo, C at 1.2 Å, Mo at 2.3 Å", "on_the_relaxed_bare_face": "each element's outermost atom lies at a depth of 0.0 Å for Mo, 1.2 Å for C and 4.6 Å for Ga", "note": "The lattice lengths are the unstrained crystal's, and the bare levels the strained film's.", "bare_work_function_eV": 4.92}, "fit": "7 cells of Mo₂GaC(0001) on 4 of Th₃N₄(0001), with [1-540] along [1-210], in 51.9 Å² and 112 atoms; the film is strained by −3.9% and −3.9% in the plane and +5.7% along its normal", "values": {"electron_barrier_eV": 0.47, "hole_barrier_eV": 1.76, "work_of_separation_J_per_m2": 2.97, "shortest_distance_across_A": 2.09, "interface_dipole_eV": 1.86}, "standard_errors": {}, "definitions": {"electron_barrier_eV": "The substrate's conduction edge less the Fermi level.", "hole_barrier_eV": "The Fermi level less the substrate's valence edge.", "work_of_separation_J_per_m2": "The energy to part the interface into two relaxed slabs, with the film still strained.", "shortest_distance_across_A": "The shortest distance between an atom of the substrate and one of the film.", "interface_dipole_eV": "How far joining raises the film's levels against the substrate's, from where a common vacuum level puts them."}, "search": ["the learned potential PET-MAD, with D3's dispersion, relaxed 32 placings of 2 pairs of endings, and has a work of separation of 3.67 J/m² for this one", "Th₃N₄ ends, before relaxing and in one cell of its face, in N, Th at 0.6 Å, N at 2.4 Å", "Mo₂GaC ends, before relaxing and in one cell of its face, in Mo, C at 1.2 Å, Mo at 2.3 Å"], "other_endings": [], "bonding": "shortest distance across 2.09 Å (Mo–N, the film's atom first); contacts within 1.17 times their covalent radii and 0.7 Å of both atoms' shortest: Mo–N 19.3 per nm² at 2.09–2.35 Å", "structure": {"cell_A": [[7.744, 0.0, 0.0], [-3.872, 6.707, 0.0], [0.0, 0.0, 43.2]], "symbols": "N Th N Th N Th N N Th N Th N Th N N Th N Th N Th N N Th N Th N Th N N Th N Th N Th N N Th N Th N Th N N Th N Th N Th N N Th N Th N Th N Ga Mo C Mo Ga Mo C Mo Ga Mo C Mo Ga Mo C Mo Ga Mo C Mo Ga Mo C Mo Ga Mo C Mo Ga Mo C Mo Ga Mo C Mo Ga Mo C Mo Ga Mo C Mo Ga Mo C Mo Ga Mo C Mo Ga Mo C Mo", "substrate_atoms": 56, "positions_from_the_learned_potential_A": [[1.92, 1.1, 6.68], [-0.02, 2.22, 7.25], [1.94, 3.35, 9.07], [1.92, 1.11, 10.28], [0.0, 2.24, 11.47], [1.94, 3.35, 13.31], [1.94, 1.12, 13.89], [1.94, 3.35, 15.76], [1.94, 1.12, 16.34], [-0.0, 2.24, 18.18], [-3.87, 6.7, 19.26], [1.94, 1.12, 20.76], [-0.08, 2.23, 22.17], [7.14, 0.22, 23.52], [-0.02, 4.46, 6.68], [-1.95, 5.57, 7.25], [0.01, 6.7, 9.07], [-0.01, 4.46, 10.28], [-1.94, 5.59, 11.47], [-0.0, 6.71, 13.31], [0.0, 4.47, 13.89], [-0.0, 6.71, 15.76], [-0.0, 4.47, 16.34], [-1.94, 5.59, 18.18], [5.8, 3.35, 19.29], [0.0, 4.48, 20.68], [-1.9, 5.54, 22.18], [-1.94, 3.36, 22.83], [5.79, 1.1, 6.68], [3.86, 2.22, 7.25], [-1.93, 3.35, 9.07], [5.79, 1.11, 10.28], [3.87, 2.24, 11.47], [5.81, 3.35, 13.31], [5.81, 1.12, 13.89], [5.81, 3.35, 15.76], [5.81, 1.12, 16.34], [3.87, 2.24, 18.18], [3.86, 0.01, 19.25], [5.81, 1.12, 20.68], [3.9, 2.31, 22.17], [0.13, 6.08, 23.52], [3.86, 4.46, 6.68], [1.92, 5.57, 7.25], [-3.87, 6.7, 9.07], [3.86, 4.46, 10.28], [1.94, 5.59, 11.47], [3.87, 6.71, 13.31], [3.87, 4.47, 13.89], [3.87, 6.71, 15.76], [3.87, 4.47, 16.34], [1.94, 5.59, 18.18], [1.92, 3.34, 19.26], [3.88, 4.48, 20.68], [1.93, 5.6, 22.05], [2.44, 3.8, 23.52], [3.6, 0.81, 36.52], [3.05, 2.4, 34.38], [4.7, 2.08, 33.12], [3.59, 0.8, 31.84], [3.04, 2.4, 29.67], [3.63, 0.8, 27.52], [4.72, 2.07, 26.17], [2.98, 2.48, 25.04], [1.39, 2.72, 36.52], [0.84, 4.32, 34.38], [2.49, 4.0, 33.12], [1.38, 2.72, 31.84], [0.83, 4.31, 29.67], [1.38, 2.74, 27.52], [2.47, 4.06, 26.25], [0.85, 4.33, 24.87], [-3.04, 6.56, 36.52], [0.28, 1.45, 34.38], [1.94, 1.12, 33.12], [-3.04, 6.55, 31.84], [0.28, 1.44, 29.67], [-3.05, 6.53, 27.52], [1.94, 1.13, 26.28], [0.26, 1.35, 25.04], [-0.82, 4.64, 36.52], [-1.37, 6.24, 34.38], [0.28, 5.92, 33.12], [-0.83, 4.63, 31.84], [-1.38, 6.23, 29.67], [-0.84, 4.63, 27.48], [0.35, 5.91, 26.25], [-1.28, 6.27, 25.04], [6.37, 1.76, 36.52], [-1.93, 3.36, 34.38], [-0.28, 3.04, 33.12], [6.36, 1.76, 31.84], [-1.93, 3.35, 29.67], [6.37, 1.77, 27.48], [-0.27, 3.06, 26.17], [-1.93, 3.36, 24.89], [1.94, 5.6, 36.52], [5.26, 0.49, 34.38], [6.91, 0.17, 33.12], [1.93, 5.59, 31.84], [5.26, 0.48, 29.67], [1.94, 5.59, 27.57], [6.88, 0.12, 26.25], [5.26, 0.47, 24.87], [4.16, 3.68, 36.52], [3.6, 5.28, 34.38], [-2.49, 4.96, 33.12], [4.15, 3.68, 31.84], [3.6, 5.27, 29.67], [4.16, 3.67, 27.48], [-2.5, 4.96, 26.17], [3.59, 5.29, 24.87]], "relaxed_positions_A": [[1.92, 1.1, 6.68], [-0.02, 2.22, 7.25], [1.94, 3.35, 9.07], [1.92, 1.11, 10.28], [0.0, 2.24, 11.47], [1.94, 3.35, 13.31], [1.94, 1.12, 13.89], [1.94, 3.35, 15.76], [1.94, 1.12, 16.34], [0.0, 2.24, 18.18], [-3.87, 6.72, 19.35], [1.94, 1.12, 20.72], [-0.01, 2.24, 22.28], [7.16, 0.18, 23.63], [-0.02, 4.46, 6.68], [-1.95, 5.57, 7.25], [0.01, 6.7, 9.07], [-0.01, 4.46, 10.28], [-1.94, 5.59, 11.47], [0.0, 6.71, 13.31], [0.0, 4.47, 13.89], [0.0, 6.71, 15.76], [0.0, 4.47, 16.34], [-1.94, 5.59, 18.18], [5.81, 3.35, 19.39], [0.04, 4.51, 20.68], [-1.94, 5.58, 22.29], [-1.93, 3.35, 22.78], [5.79, 1.1, 6.68], [3.86, 2.22, 7.25], [-1.93, 3.35, 9.07], [5.79, 1.11, 10.28], [3.87, 2.24, 11.47], [5.81, 3.35, 13.31], [5.81, 1.12, 13.89], [5.81, 3.35, 15.76], [5.81, 1.12, 16.34], [3.87, 2.24, 18.18], [3.86, -0.0, 19.35], [5.82, 1.06, 20.68], [3.88, 2.24, 22.29], [0.14, 6.1, 23.63], [3.86, 4.46, 6.68], [1.92, 5.57, 7.25], [-3.87, 6.7, 9.07], [3.86, 4.46, 10.28], [1.94, 5.59, 11.47], [3.87, 6.71, 13.31], [3.87, 4.47, 13.89], [3.87, 6.71, 15.76], [3.87, 4.47, 16.34], [1.94, 5.59, 18.18], [1.94, 3.35, 19.35], [3.82, 4.49, 20.68], [1.94, 5.59, 22.16], [2.39, 3.78, 23.63], [3.61, 0.81, 36.61], [3.05, 2.41, 34.47], [4.71, 2.09, 33.22], [3.6, 0.81, 31.93], [3.05, 2.4, 29.77], [3.63, 0.81, 27.62], [4.72, 2.1, 26.28], [2.98, 2.45, 25.14], [1.39, 2.73, 36.61], [0.84, 4.32, 34.47], [2.49, 4.0, 33.22], [1.39, 2.72, 31.93], [0.84, 4.32, 29.77], [1.37, 2.74, 27.62], [2.47, 4.06, 26.34], [0.81, 4.31, 24.98], [-3.03, 6.56, 36.61], [0.29, 1.45, 34.47], [1.94, 1.13, 33.22], [-3.04, 6.55, 31.93], [0.28, 1.44, 29.77], [-3.04, 6.52, 27.62], [1.94, 1.12, 26.41], [0.27, 1.35, 25.13], [-0.82, 4.64, 36.61], [-1.37, 6.24, 34.47], [0.28, 5.92, 33.22], [-0.83, 4.64, 31.93], [-1.38, 6.23, 29.77], [-0.83, 4.63, 27.59], [0.35, 5.9, 26.34], [-1.3, 6.26, 25.14], [6.37, 1.77, 36.61], [-1.92, 3.37, 34.47], [-0.27, 3.04, 33.22], [6.36, 1.76, 31.93], [-1.93, 3.36, 29.77], [6.37, 1.77, 27.59], [-0.29, 3.04, 26.28], [-1.93, 3.35, 24.93], [1.95, 5.6, 36.61], [5.27, 0.49, 34.47], [6.92, 0.17, 33.22], [1.94, 5.6, 31.93], [5.26, 0.48, 29.77], [1.95, 5.59, 27.66], [6.88, 0.11, 26.34], [5.27, 0.51, 24.98], [4.16, 3.68, 36.61], [3.61, 5.28, 34.47], [-2.48, 4.96, 33.22], [4.15, 3.68, 31.93], [3.6, 5.27, 29.77], [4.17, 3.68, 27.59], [-2.47, 4.93, 26.28], [3.62, 5.25, 24.98]], "largest_force_eV_per_A": 0.022}, "run_times": ["structure search with the learned potential PET-MAD and D3 (112 atoms): 179 s on 16 vCPUs (AMD EPYC).", "r²SCAN+rVV10 potentials and edges of a bulk crystal in our DFT code (7 atoms): 6 s on 16 vCPUs (AMD EPYC).", "HSE06 band edges of a bulk crystal in our DFT code (7 atoms): 7 s on 16 vCPUs (AMD EPYC).", "r²SCAN+rVV10 relaxation of a slab in our DFT code, 3 runs (56 to 112 atoms): 117 to 684 s each on 16 vCPUs (AMD EPYC).", "r²SCAN+rVV10 single point of a slab in our DFT code (112 atoms): 245 s on 60 vCPUs (Intel Xeon).", "r²SCAN+rVV10 single point of a slab in our DFT code, 2 runs (56 atoms): 72 to 115 s each on 16 vCPUs (AMD EPYC, Intel Xeon)."]}